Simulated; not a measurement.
{"material": "amorphous Si₈₆Sr₁₄ oxide", "family": "silicate, aluminate and oxynitride glasses", "design": {"Al": 0, "Mg": 0, "Sr": 14, "La": 0, "Y": 0, "Sc": 0, "Ta": 0, "Ti": 0, "nitrogen": 0}, "nominal_atomic_percent": {"Si": 30.07, "Sr": 4.89, "O": 65.03}, "method": "One small cell of this glass, which a learned potential quenched from the melt. r²SCAN in the DFT code relaxed the atoms without spin, in a cell whose volume the potential had set, and HSE06 was run on the result. A gap lies between a cell's highest filled and lowest empty levels at Γ, so tail and defect states count. The formation energy is from the elements' crystals and O₂ and N₂ molecules, with no correction. The quench is many orders of magnitude faster than any real melt's, and the glass has no hydrogen or pores, so a deposited film may be denser or lighter. This composition may crystallise or unmix when it is really melted.", "check_against_measurements": "None of these values has been checked against measurements.", "atoms_in_the_cell": {"O": 52, "Si": 24, "Sr": 4}, "shows_crystalline_order": false, "formation_energy_ev_per_atom": -2.961, "r2scan_gap_ev": 4.698, "hse06_gap_ev": 5.741, "relaxation": {"converged": true, "steps": 7, "energy_change_ev": -0.101, "largest_force_left_ev_per_angstrom": 0.03}, "structure_from_the_learned_potential": {"cubic_cell_side_angstrom": 10.666, "positions_angstrom": {"O": [[3.861, 4.027, 0.38], [6.172, 5.057, 8.017], [0.974, 9.326, 4.654], [2.772, 6.379, 0.868], [2.307, 9.7, 7.058], [5.623, 10.262, 3.061], [2.513, 5.338, 9.141], [4.28, 9.471, 0.939], [7.16, 2.444, 4.061], [7.193, 5.165, 10.49], [0.499, 6.405, 10.526], [10.428, 2.569, 4.217], [1.389, 4.901, 2.214], [1.929, 10.633, 1.17], [10.59, 3.04, 1.771], [4.838, 6.225, 9.848], [0.161, 5.322, 8.138], [10.538, 3.025, 6.926], [2.713, 10.024, 9.407], [3.631, 0.777, 4.433], [0.378, 9.329, 10.067], [7.232, 7.333, 9.066], [4.609, 9.209, 5.291], [6.585, 3.854, 1.92], [10.459, 9.486, 2.098], [2.082, 3.015, 3.524], [10.181, 0.889, 0.41], [10.429, 4.929, 4.002], [3.777, 6.58, 5.185], [1.437, 7.563, 2.541], [0.778, 0.881, 5.928], [1.594, 7.628, 8.474], [5.885, 4.775, 4.28], [3.913, 1.303, 0.098], [8.434, 2.832, 0.349], [8.767, 1.327, 5.831], [10.625, 3.128, 9.668], [6.062, 0.637, 5.55], [9.994, 6.342, 1.825], [4.739, 7.81, 3.049], [9.915, 7.626, 4.033], [3.907, 2.899, 8.633], [4.596, 2.868, 3.261], [6.006, 2.781, 10.256], [8.016, 5.945, 3.498], [6.76, 8.486, 1.387], [8.554, 3.99, 8.278], [0.048, 9.527, 7.504], [6.77, 2.875, 6.658], [6.321, 7.233, 5.122], [7.84, 5.209, 6.006], [3.525, 2.99, 5.731]], "Si": [[7.245, 1.776, 5.543], [10.285, 1.989, 5.683], [7.077, 3.654, 0.406], [0.949, 9.951, 6.174], [3.52, 5.503, 10.425], [9.609, 6.158, 3.392], [0.405, 10.261, 0.757], [1.129, 6.223, 9.06], [7.04, 5.853, 4.755], [4.794, 7.706, 4.713], [4.381, 2.726, 10.135], [1.365, 9.252, 8.597], [3.251, 10.49, 0.228], [6.105, 3.421, 3.364], [5.014, 10.562, 4.503], [0.398, 8.551, 3.34], [6.393, 6.055, 9.354], [9.997, 2.502, 0.403], [0.547, 3.661, 3.161], [3.358, 2.405, 4.266], [7.373, 4.272, 7.241], [5.418, 8.97, 2.023], [1.056, 6.307, 1.449], [10.169, 3.834, 8.268]], "Sr": [[3.827, 4.893, 7.042], [3.661, 1.016, 7.228], [3.574, 5.406, 3.037], [8.661, 7.797, 0.212]]}}, "structure_relaxed_by_dft": {"cubic_cell_side_angstrom": 10.666, "positions_angstrom": {"O": [[3.842, 3.99, 0.37], [6.17, 5.045, 8.036], [0.994, 9.293, 4.655], [2.784, 6.377, 0.877], [2.311, 9.737, 7.04], [5.604, 10.289, 3.017], [2.508, 5.319, 9.162], [4.275, 9.424, 0.91], [7.171, 2.52, 4.069], [7.207, 5.133, 10.485], [0.512, 6.453, 10.518], [10.394, 2.603, 4.243], [1.384, 4.866, 2.155], [1.946, 10.657, 1.136], [10.58, 2.998, 1.796], [4.845, 6.18, 9.869], [0.163, 5.312, 8.163], [10.574, 3.004, 6.954], [2.737, 10.004, 9.384], [3.617, 0.786, 4.421], [0.411, 9.328, 10.048], [7.213, 7.328, 9.079], [4.641, 9.242, 5.287], [6.544, 3.857, 1.911], [10.492, 9.485, 2.077], [2.07, 3.068, 3.6], [10.186, 0.865, 0.385], [10.48, 4.975, 4.0], [3.779, 6.619, 5.226], [1.431, 7.532, 2.556], [0.701, 0.841, 5.893], [1.621, 7.614, 8.434], [5.864, 4.828, 4.261], [3.952, 1.259, 0.065], [8.416, 2.795, 0.393], [8.733, 1.377, 5.859], [10.595, 3.124, 9.694], [6.054, 0.684, 5.497], [9.984, 6.336, 1.81], [4.737, 7.832, 3.068], [9.887, 7.655, 4.006], [3.91, 2.864, 8.622], [4.577, 2.898, 3.292], [5.999, 2.762, 10.233], [8.034, 5.935, 3.509], [6.757, 8.473, 1.39], [8.559, 3.981, 8.256], [0.056, 9.491, 7.489], [6.726, 2.883, 6.669], [6.337, 7.254, 5.13], [7.821, 5.195, 6.005], [3.542, 2.955, 5.781]], "Si": [[7.226, 1.826, 5.528], [10.263, 2.0, 5.694], [7.064, 3.63, 0.401], [0.945, 9.934, 6.167], [3.517, 5.476, 10.444], [9.619, 6.178, 3.377], [0.436, 10.25, 0.737], [1.147, 6.228, 9.064], [7.043, 5.867, 4.755], [4.808, 7.722, 4.73], [4.375, 2.704, 10.125], [1.394, 9.244, 8.567], [3.265, 10.463, 0.207], [6.083, 3.465, 3.37], [5.007, 10.585, 4.463], [0.402, 8.549, 3.332], [6.4, 6.044, 9.376], [9.987, 2.473, 0.424], [0.538, 3.669, 3.17], [3.356, 2.416, 4.305], [7.356, 4.27, 7.246], [5.415, 8.965, 2.007], [1.042, 6.297, 1.436], [10.172, 3.823, 8.284]], "Sr": [[3.821, 4.881, 7.068], [3.826, 0.945, 7.267], [3.505, 5.479, 3.076], [8.65, 7.854, 0.193]]}}, "run_times": ["a learned potential's quench at 7 K/ps in LAMMPS, 4 melts to a run, 4 runs (398 to 400 atoms): 2,591 to 3,903 s each on 4 vCPUs (AMD EPYC, Intel Xeon).", "a learned potential's quench of 6 small cells in LAMMPS (80 atoms): 190 s on 4 vCPUs (AMD EPYC).", "r²SCAN relaxation, 6 runs (80 atoms): 26 to 100 s each on 16 vCPUs (AMD EPYC, Intel Xeon).", "r²SCAN single point, 6 runs (80 atoms): 7 to 19 s each on 16 vCPUs (Intel Xeon).", "HSE06 single point, 6 runs (80 atoms): 23 to 45 s each on 16 vCPUs (Intel Xeon)."]}